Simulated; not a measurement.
{"series": "Ordered monolayers: R = 1H,1H,2H,2H-perfluorohexyl; bare Mo(110); 2.86 molecules per nm²", "what_changes": "the head", "about": "These values are gathered from the members' own records, and the series may have further members that aren't given here. A pair of members is compared in the methods that have both. The methods disagree on it if two put it in opposite orders, each by more than any stated margin, and it's otherwise too close to tell if one is within that margin. Signs are counted likewise. A percentage is null where the mean size is within the margin. Agreement between methods doesn't show that they're right.", "quantities": [{"quantity": "the energy of the equation, per molecule, in eV", "methods_and_checks": ["Plane-wave PAW DFT in VASP 6.6.1, at 0 K with no vibrations. rev-vdW-DF2 relaxed the structures, and r²SCAN+rVV10, optB88-vdW and BEEF-vdW are single points on those. These calculations missed our marks against measured monolayers, as their changes of work function are off by 69 to 87%, mostly too negative, and their energies are unchecked. A second, harder search of 55 random layers found a packing over 0.1 eV lower for 3 of them, by up to 0.3 eV (16%). It moved their changes of work function, which depend strongly on the packing, by about 0.14 eV (12%) on average, and by up to 1.6 eV."], "members": [{"member": "R–COOH → RCOO* + ½ H₂", "note": "A carboxylate has bent over, and binds through its carbon too, with two single C–O bonds. Its dipole is unlike the upright form's.", "rev-vdW-DF2": -2.7, "r²SCAN+rVV10": -2.9, "optB88-vdW": -2.97, "BEEF-vdW": -2.21}, {"member": "R–PO(OH)₂ → RPO₃H* + ½ H₂", "rev-vdW-DF2": -3.1, "r²SCAN+rVV10": -3.38, "optB88-vdW": -3.44, "BEEF-vdW": -2.75}, {"member": "R–SH → RS* + ½ H₂", "rev-vdW-DF2": -2.92, "r²SCAN+rVV10": -3.17, "optB88-vdW": -3.11, "BEEF-vdW": -2.68}], "agreement": {"margin": 0.1, "all methods": {"on_each_member's_sign": {"agree": 3, "disagree": 0}, "on_each_pair's_order": {"agree": 2, "disagree": 0, "too_close_to_tell": 1}}, "r²SCAN+rVV10 against rev-vdW-DF2": {"on_each_member's_sign": {"agree": 3, "disagree": 0}, "on_each_pair's_order": {"agree": 3, "disagree": 0}, "mean_difference": -0.243, "mean_absolute_difference_as_percent_of_the_mean_size": 8.4, "mean_absolute_difference_in_changes_between_members_as_percent_of_their_mean_size": 20.0}, "optB88-vdW against rev-vdW-DF2": {"on_each_member's_sign": {"agree": 3, "disagree": 0}, "on_each_pair's_order": {"agree": 3, "disagree": 0}, "mean_difference": -0.267, "mean_absolute_difference_as_percent_of_the_mean_size": 9.2, "mean_absolute_difference_in_changes_between_members_as_percent_of_their_mean_size": 37.5}, "BEEF-vdW against rev-vdW-DF2": {"on_each_member's_sign": {"agree": 3, "disagree": 0}, "on_each_pair's_order": {"agree": 2, "disagree": 0, "too_close_to_tell": 1}, "mean_difference": 0.36, "mean_absolute_difference_as_percent_of_the_mean_size": 12.4, "mean_absolute_difference_in_changes_between_members_as_percent_of_their_mean_size": 62.5}}}, {"quantity": "the change of work function, in eV", "methods_and_checks": ["Plane-wave PAW DFT in VASP 6.6.1, at 0 K with no vibrations. rev-vdW-DF2 relaxed the structures, and r²SCAN+rVV10, optB88-vdW and BEEF-vdW are single points on those. These calculations missed our marks against measured monolayers, as their changes of work function are off by 69 to 87%, mostly too negative, and their energies are unchecked. A second, harder search of 55 random layers found a packing over 0.1 eV lower for 3 of them, by up to 0.3 eV (16%). It moved their changes of work function, which depend strongly on the packing, by about 0.14 eV (12%) on average, and by up to 1.6 eV."], "members": [{"member": "R–COOH → RCOO* + ½ H₂", "note": "A carboxylate has bent over, and binds through its carbon too, with two single C–O bonds. Its dipole is unlike the upright form's.", "rev-vdW-DF2": 0.65, "r²SCAN+rVV10": 0.59, "optB88-vdW": 0.71, "BEEF-vdW": 0.81}, {"member": "R–PO(OH)₂ → RPO₃H* + ½ H₂", "rev-vdW-DF2": -0.79, "r²SCAN+rVV10": -0.84, "optB88-vdW": -0.76, "BEEF-vdW": -0.66}, {"member": "R–SH → RS* + ½ H₂", "rev-vdW-DF2": -0.18, "r²SCAN+rVV10": -0.23, "optB88-vdW": -0.14, "BEEF-vdW": -0.04}], "agreement": {"margin": 0.3, "all methods": {"on_each_member's_sign": {"agree": 2, "disagree": 0, "too_close_to_tell": 1}, "on_each_pair's_order": {"agree": 3, "disagree": 0}}, "r²SCAN+rVV10 against rev-vdW-DF2": {"on_each_member's_sign": {"agree": 2, "disagree": 0, "too_close_to_tell": 1}, "on_each_pair's_order": {"agree": 3, "disagree": 0}, "mean_difference": -0.0533, "mean_absolute_difference_as_percent_of_the_mean_size": 9.9, "mean_absolute_difference_in_changes_between_members_as_percent_of_their_mean_size": 0.7}, "optB88-vdW against rev-vdW-DF2": {"on_each_member's_sign": {"agree": 2, "disagree": 0, "too_close_to_tell": 1}, "on_each_pair's_order": {"agree": 3, "disagree": 0}, "mean_difference": 0.0433, "mean_absolute_difference_as_percent_of_the_mean_size": 8.0, "mean_absolute_difference_in_changes_between_members_as_percent_of_their_mean_size": 2.1}, "BEEF-vdW against rev-vdW-DF2": {"on_each_member's_sign": {"agree": 2, "disagree": 0, "too_close_to_tell": 1}, "on_each_pair's_order": {"agree": 3, "disagree": 0}, "mean_difference": 0.143, "mean_absolute_difference_as_percent_of_the_mean_size": 26.5, "mean_absolute_difference_in_changes_between_members_as_percent_of_their_mean_size": 2.1}}}]}